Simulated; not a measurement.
{"formula": "Gd4Zn3Si5", "space_group": "Pmm2", "property": "plasma frequency and Fermi velocity", "method": {"name": "r²SCAN", "program": "The DFT code and BoltzTraP2 26.3.1", "known_error": "In our tests on 28 metals, its plasma frequencies missed the measured ones by 13% in the median and were mostly too high, most of all in the magnets Fe and FeSn, at 1.7 and 2.6 times the measured."}, "notes": ["BoltzTraP2 interpolated the bands from 950 irreducible k-points. The sums over the Fermi surface are at 300 K, without spin–orbit coupling. The plasma frequency is Drude's, unscreened. All electrons are taken to have one mean free path λ, which isn't calculated. Correlations that make electrons heavier are left out.", "These are the figures of the magnetic order that is given, and can change much with that order.", "The remaining notes are on the crystal's structure and ground state.", "r²SCAN can choose the wrong magnetic order in a metal."], "structure": {"cell": {"a": 4.087, "b": 8.186, "c": 7.047}, "sites": [["Gd", "2g", 0, 0.2531, 0], ["Gd", "2h", 0.5, 0.2502, 0.4876], ["Zn", "1a", 0, 0, 0.3274], ["Zn", "1b", 0, 0.5, 0.6628], ["Zn", "1c", 0.5, 0, 0.8267], ["Si", "1a", 0, 0, 0.6614], ["Si", "1b", 0, 0.5, 0.3295], ["Si", "1c", 0.5, 0, 0.1595], ["Si", "1d", 0.5, 0.5, 0.1598], ["Si", "1d", 0.5, 0.5, 0.8258]], "relaxed_in": "r²SCAN", "starting_structure": "a guess, made by putting other elements into another crystal's structure, and relaxing or resizing it with learned potentials"}, "values": {"plasma_frequency_eV": 2.69, "rms_fermi_velocity_1e5_m_per_s": 4.56, "resistivity_times_mean_free_path_1e-16_ohm_m2": 34.4, "lowest_plasma_frequency_eV": 2.45, "highest_plasma_frequency_eV": 2.9, "resistivity_times_mean_free_path_along_best_axis_1e-16_ohm_m2": 31.2, "resistivity_times_mean_free_path_along_worst_axis_1e-16_ohm_m2": 38.2}, "ground_state": {"method": "r²SCAN", "program": "dft", "energy_above_hull_meV_per_atom": 0, "magnetic_order": "antiferromagnetic"}, "notes_on_the_results": {"notes": ["The plasma frequency is 2.90 eV along c, 2.72 along a and 2.45 along b, with a root mean square of 2.69. On their own k-mesh, these sums have 0.26 states per eV and atom at the Fermi level.", "The resistivity times λ is 31.2 × 10⁻¹⁶ Ω m² along c, 34.4 along a and 38.2 along b, with a harmonic mean of 34.4."]}, "run_times": {"this_property": ["r²SCAN single point with band energies, 8 runs (24 atoms, 192 k-points, spin-polarised): from 2.8 min (bands at 60 k-points) to 10 min (bands at 320 k-points) on 16 vCPUs, summing to 44 min.", "BoltzTraP2, band interpolation and Boltzmann transport, 4 runs (24 atoms, 14 bands): from 5 s (60 irreducible k-points) to 8 s (950 irreducible k-points) on 4 vCPUs (AMD EPYC), summing to 24 s.", "Together these used 12 vCPU-hours."]}}